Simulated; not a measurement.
{"film": "amorphous In–Ga–Zn oxide (In:Ga:Zn = 3:1:2)", "defect": "an added H₂ molecule", "series": "H₂ molecules in amorphous In–Ga–Zn oxide (In:Ga:Zn = 3:1:2), from site to site", "method": "Plane-wave PAW DFT in our DFT code, at the one k-point (¼, ¼, ¼) and at the film's own fixed lattice. r²SCAN found the structures, with the middle of a smooth cutoff at 330 eV in the searches and then at 540 eV. HSE06, DD-PBE0 and HISS are single points at those structures, at 510 eV. DD-PBE0 has 1/ε∞ = 0.26 of exact exchange, by the film's calculated ε∞, and HISS is a double range-separated hybrid. An even number of electrons was relaxed without spin, and then tested for a lower magnetic state in r²SCAN, but in the hybrids only at saddles with a narrow gap. \"HSE06, relaxed\" is no single point, but has each structure converged again in HSE06. At each charge DFT relaxed starting structures about the site, and for a full shell that stayed there a learned potential proposed more. The lowest form at the site was taken, which needn't be the lowest in the cell. Where hops were searched, it then settled, step by step, into any lower minimum that it reaches with its electrons kept, either over less than 0.2 eV or, if that minimum is no hop away, by a way no higher than its lowest hop. Values are for the settled form unless they say otherwise. Only intact H₂ was searched, and a split pair may lie lower. Its turning is treated as a harmonic vibration, which is crude in a wide void. A hop moves an O or H by over 1.5 Å to another site, or changes what an H is bonded to. It keeps any trapped electrons at every minimum and saddle on its way, and in r²SCAN has a barrier back of at least 0.15 eV. Its barrier is r²SCAN's highest saddle over the start, with no zero-point energy or correction for images. Where it has several, those within 0.1 eV of that one were tested too, and some lower ones, as where its prefactor is large. Its rate adds the waiting time over any of them that lengthens the wait by a quarter or more in some method. An untested one may still be the slowest. A rate is along that one way, and counts no time in any minimum but the start. A hop's end may fall further. A single hop may be undone, so these aren't the activation energies of diffusion. Climbing-image nudged elastic bands (NEBs) ran towards the likeliest neighbouring minima. A saddle was sought at each hump, and any that converged was relaxed down both sides, until saddles, or NEBs with no hump, joined the two ends, or a few rounds had run. The lowest hops found are given, with each sort of end in turn. Rates are from harmonic transition-state theory with quantum modes and no thermal expansion, times Skodje and Truhlar's tunnelling factor for a parabolic barrier. A prefactor is one saddle's rate divided by exp(−barrier/kT), so it includes the zero-point energy, which the barrier leaves out. Every method's rate has r²SCAN's prefactor, in which any other mode within 15 cm⁻¹ of zero counts as 15. The modes are the whole cell's, at the lower cutoff. Structures and charges are r²SCAN's. In, Ga and Zn count as bonded to O within 2.65, 2.35 and 2.5 Å, and to H within 2.45, 2.2 and 2.25. A bond to O is broken or made if it passes that by 0.15 Å on both sides. Coordinates are in Å from the O, the vacant site, the H or the middle of two H.", "film's_making": "The film is modelled by 7 cubic, periodic and stoichiometric cells of 168 atoms, with no surface and no hydrogen of their own. A learned potential cooled each from a melt, at 10 K/ps from 1,900 to 700 K, at no pressure. 1 more of this film's cells was dropped for beginning to crystallise. r²SCAN relaxed the cells to zero pressure, though a cube keeps a shear stress of about 1 GPa, and aged them: it put a vacancy (neutral, and +2) or a proton at each O, or a hydride beside each metal atom, relaxed, undid that and relaxed again, and kept any form that was over 0.04 eV lower with no O–O or metal–metal bond. A wider search can still find lower ones. A sputtered or ALD film isn't made so, and its structure may differ.", "known_errors": "At 34 sites r²SCAN's search was repeated with twice the effort and another seed. Of their 50 lowest barriers, 37 stayed within 0.05 eV. The rest moved by a median of 24%, and three several-fold, mostly as the defect began in another form. At the full cutoff and with opposite finite differences, 12 hops' r²SCAN prefactors moved by 0.08 of a decade (root mean square; 20%), but the harmonic approximation itself wasn't tested. Converged again in cells eight times as large, in r²SCAN at the lower cutoff, 61 barriers moved by 0.10 eV (root mean square; 12% of their mean), and most where the defect rearranges the film widely. Nine more had saddles whose filled level lay over r²SCAN's conduction edge or within 0.3 eV of it, and at least four of those ionised. Even with their electrons kept at the defect, the nine fell by 25% on average (17% in HSE06 at those structures), and two by over 75%. At the same structures, 31 r²SCAN barriers differed in VASP by 0.05 eV (root mean square; 6%). Against the RPA at the same structures, 36 barriers of defects with H were on average 12% lower in r²SCAN, and 7 to 8% in HSE06 and DD-PBE0, while HISS's scattered by 12%. For 24 of bare vacancies, the root mean square difference was 5% in HSE06 and DD-PBE0, 10% in r²SCAN and 14% in HISS.", "lab_check": "We found no measured barrier or rate that is known to be this defect's, so these values are unchecked. Models of films' anneals and transistors' drift that were built on like calculations have missed their tests against measurements.", "cell": {"atoms": "In36 Ga12 Zn24 O96", "side_Å": 12.86, "film's_density_g/cm³": 6.19}, "site": "cell 6, site 90, an O that was chosen beside its cell's widest void", "charges": [{"charge": "0", "start": {"hydrogen_is": "H₂", "hydrogen": [{"nearest_O_Å": 2.186, "other_H_Å": 0.753, "Bader_charge_e": 0.02}, {"nearest_O_Å": 2.276, "other_H_Å": 0.753, "Bader_charge_e": -0.04}]}, "search": "33 relaxations at neighbouring places, 29 NEBs and 35 saddles", "hops": [{"hop": "from H₂ to one H on metal and a hydroxyl", "saddles_on_the_way": 1, "H_moves_Å": [1.06, 1.21], "film's_change": {"furthest_move": "Ga by 0.30 Å"}, "saddle": {"its_unstable_mode_moves_most": "H", "hydrogen": [{"nearest_O_Å": 1.202, "next_O_Å": 2.48, "between_those_O_Å": 2.86, "nearest_O's_metals": "In at 2.18 Å (5 O), In at 2.19 Å (5 O), In at 2.32 Å (5 O)", "other_H_Å": 1.063, "Bader_charge_e": 0.44}, {"nearest_O_Å": 2.261, "its_metals": "Ga at 2.07 Å (4 O)", "other_H_Å": 1.063, "Bader_charge_e": -0.45}], "atoms_within_3.5_Å_of_the_moving_H_xyz": "H 0.00 0.00 0.00; H -0.62 -0.70 0.51; O 0.66 0.72 -0.70; O -1.57 -0.70 -1.78; Ga -2.57 -0.84 -0.18; In 2.43 -0.45 -1.25; In -0.92 1.25 -2.31; In 0.86 2.85 -0.27; O -2.77 0.57 1.05; Zn -0.38 -2.25 -2.16; O -0.51 1.74 2.62; Ga -1.90 0.51 2.66; O 1.57 -2.23 -2.11", "imaginary_wavenumber_cm⁻¹": 998}, "end": {"hydrogen_is": "one H on metal and a hydroxyl", "hydrogen": [{"nearest_O_Å": 0.982, "next_O_Å": 2.61, "between_those_O_Å": 2.91, "nearest_O's_metals": "In at 2.22 Å (5 O), In at 2.23 Å (5 O), In at 2.44 Å (5 O)", "other_H_Å": 1.821, "Bader_charge_e": 0.59}, {"nearest_O_Å": 2.45, "its_metals": "Ga at 1.72 Å (4 O)", "other_H_Å": 1.821, "Bader_charge_e": -0.5}]}, "end_over_the_start_eV": {"r²SCAN": 0.46, "HSE06": 0.43, "DD-PBE0": 0.44, "HISS": 0.54, "HSE06, relaxed": 0.42}, "barrier_eV": {"r²SCAN": 0.71, "HSE06": 0.76, "DD-PBE0": 0.77, "HISS": 0.95, "HSE06, relaxed": 0.76}, "barrier's_range_across_methods": {"eV": 0.24, "percent_of_their_mean": 30}, "zero-point_change_eV": -0.07, "rates": {"100 °C": {"prefactor_THz": 83.0, "log10_of_the_rate_per_second": {"r²SCAN": 4.4, "HSE06": 3.7, "DD-PBE0": 3.5, "HISS": 1.1, "HSE06, relaxed": 3.7}, "range_in_decades": 3.2, "H's_rate_over_D's": 4.0}, "250 °C": {"prefactor_THz": 26.0, "log10_of_the_rate_per_second": {"r²SCAN": 6.6, "HSE06": 6.1, "DD-PBE0": 6.0, "HISS": 4.3, "HSE06, relaxed": 6.1}, "range_in_decades": 2.3, "H's_rate_over_D's": 2.9}, "400 °C": {"prefactor_THz": 14.0, "log10_of_the_rate_per_second": {"r²SCAN": 7.8, "HSE06": 7.4, "DD-PBE0": 7.3, "HISS": 6.0, "HSE06, relaxed": 7.5}, "range_in_decades": 1.8, "H's_rate_over_D's": 2.4}}}, {"hop": "from H₂ to one H on metal and a hydroxyl", "saddles_on_the_way": 1, "H_moves_Å": [1.6, 1.92], "film's_change": {"furthest_move": "O by 0.32 Å"}, "saddle": {"its_unstable_mode_moves_most": "H", "hydrogen": [{"nearest_O_Å": 2.214, "its_metals": "Zn at 2.13 Å (4 O)", "other_H_Å": 1.103, "Bader_charge_e": -0.45}, {"nearest_O_Å": 1.148, "next_O_Å": 2.79, "between_those_O_Å": 3.03, "nearest_O's_metals": "In at 2.10 Å (5 O), In at 2.18 Å (6 O), In at 2.35 Å (6 O)", "other_H_Å": 1.103, "Bader_charge_e": 0.44}], "atoms_within_3.5_Å_of_the_moving_H_xyz": "H 0.00 0.00 0.00; H -0.36 0.68 -0.79; O 0.00 -0.86 0.76; In -1.78 -1.53 -0.13; In -0.61 -0.12 2.71; O -0.88 -1.71 -2.02; O 2.63 0.72 -0.62; Zn -0.94 0.14 -2.77; Zn 2.36 1.25 1.24; O 1.15 0.95 2.69; In 1.25 -1.91 -2.09; O 1.03 0.07 -3.02; In 1.75 1.90 -2.08; In 1.33 -2.58 1.65; O 2.90 -1.36 1.11; O -2.31 1.05 2.31; O -3.41 -0.22 -0.32", "imaginary_wavenumber_cm⁻¹": 836}, "end": {"hydrogen_is": "one H on metal and a hydroxyl", "hydrogen": [{"nearest_O_Å": 2.378, "its_metals": "Ga at 1.91 Å (4 O), In at 2.00 Å (5 O)", "other_H_Å": 2.603, "Bader_charge_e": -0.49}, {"nearest_O_Å": 0.977, "next_O_Å": 2.08, "between_those_O_Å": 3.05, "nearest_O's_metals": "In at 2.16 Å (5 O), In at 2.23 Å (6 O), In at 2.28 Å (6 O)", "other_H_Å": 2.603, "Bader_charge_e": 0.6}]}, "end_over_the_start_eV": {"r²SCAN": 0.22, "HSE06": 0.16, "DD-PBE0": 0.16, "HISS": 0.21, "HSE06, relaxed": 0.16}, "barrier_eV": {"r²SCAN": 0.8, "HSE06": 0.81, "DD-PBE0": 0.82, "HISS": 0.92, "HSE06, relaxed": 0.81}, "barrier's_range_across_methods": {"eV": 0.12, "percent_of_their_mean": 14}, "zero-point_change_eV": -0.07, "rates": {"100 °C": {"prefactor_THz": 54.0, "log10_of_the_rate_per_second": {"r²SCAN": 2.9, "HSE06": 2.8, "DD-PBE0": 2.7, "HISS": 1.3, "HSE06, relaxed": 2.7}, "range_in_decades": 1.6, "H's_rate_over_D's": 3.8}, "250 °C": {"prefactor_THz": 19.0, "log10_of_the_rate_per_second": {"r²SCAN": 5.6, "HSE06": 5.5, "DD-PBE0": 5.4, "HISS": 4.4, "HSE06, relaxed": 5.4}, "range_in_decades": 1.1, "H's_rate_over_D's": 2.9}, "400 °C": {"prefactor_THz": 11.0, "log10_of_the_rate_per_second": {"r²SCAN": 7.0, "HSE06": 7.0, "DD-PBE0": 6.9, "HISS": 6.1, "HSE06, relaxed": 6.9}, "range_in_decades": 0.9, "H's_rate_over_D's": 2.4}}}, {"hop": "H₂ moves to another place", "saddles_on_the_way": 2, "H_moves_Å": [4.53, 4.6], "film's_change": {"furthest_move": "O by 0.33 Å"}, "saddle": {"its_unstable_mode_moves_most": "H", "hydrogen": [{"nearest_O_Å": 2.132, "other_H_Å": 0.739, "Bader_charge_e": -0.05}, {"nearest_O_Å": 1.926, "other_H_Å": 0.739, "Bader_charge_e": 0.01}], "atoms_within_3.5_Å_of_the_moving_H_xyz": "H 0.00 0.00 0.00; H 0.31 -0.29 -0.61; O 0.33 2.04 -0.52; Ga -1.21 1.81 0.45; O -2.17 0.11 0.57; Ga 0.88 -1.99 0.76; O -0.01 -2.17 -0.84; Zn 1.91 1.41 0.39; O 2.23 -0.69 0.71; In -1.98 -1.34 -1.05; Zn 0.07 1.37 -2.31; O -0.51 1.39 2.26; O 0.00 -1.58 2.36; O -1.59 0.04 -2.66; In -1.73 -0.43 2.77", "imaginary_wavenumber_cm⁻¹": 373}, "end": {"hydrogen_is": "H₂", "hydrogen": [{"nearest_O_Å": 2.062, "its_metals": "Ga at 2.03 Å (4 O)", "other_H_Å": 0.742, "Bader_charge_e": -0.01}, {"nearest_O_Å": 2.018, "its_metals": "Ga at 2.08 Å (4 O)", "other_H_Å": 0.742, "Bader_charge_e": -0.02}]}, "end_over_the_start_eV": {"r²SCAN": 1.44, "HSE06": 1.43, "DD-PBE0": 1.43, "HISS": 1.48, "HSE06, relaxed": 1.42}, "barrier_eV": {"r²SCAN": 1.67, "HSE06": 1.66, "DD-PBE0": 1.66, "HISS": 1.72, "HSE06, relaxed": 1.66}, "barrier's_range_across_methods": {"eV": 0.07, "percent_of_their_mean": 4}, "zero-point_change_eV": 0.04, "rates": {"100 °C": {"prefactor_THz": 1.8, "log10_of_the_rate_per_second": {"r²SCAN": -10.3, "HSE06": -10.1, "DD-PBE0": -10.2, "HISS": -11.0, "HSE06, relaxed": -10.1}, "range_in_decades": 0.9, "H's_rate_over_D's": 1.0}, "250 °C": {"prefactor_THz": 2.4, "log10_of_the_rate_per_second": {"r²SCAN": -3.7, "HSE06": -3.6, "DD-PBE0": -3.6, "HISS": -4.2, "HSE06, relaxed": -3.6}, "range_in_decades": 0.6, "H's_rate_over_D's": 1.1}, "400 °C": {"prefactor_THz": 2.8, "log10_of_the_rate_per_second": {"r²SCAN": 0.0, "HSE06": 0.0, "DD-PBE0": 0.0, "HISS": -0.5, "HSE06, relaxed": 0.0}, "range_in_decades": 0.5, "H's_rate_over_D's": 1.2}}}]}], "note_on_the_runs": "A run of rough relaxations has up to four, with the time of all and the steps of the longest.", "run_times": ["rough r²SCAN relaxations of a search, in our DFT code, 9 runs (170 atoms): 100 to 677 s each on 8 vCPUs (AMD EPYC).", "rough r²SCAN bands, with their saddles and descents, in our DFT code, 29 runs (170 atoms): 339 to 3,135 s each on 8 vCPUs (AMD EPYC).", "r²SCAN saddle search and single point, in our DFT code, 3 runs (170 atoms): 220 to 277 s each on 8 vCPUs (AMD EPYC).", "single points in HSE06, DD-PBE0, HISS, with the search for lower states, in our DFT code (170 atoms): 51 s on one H100.", "HSE06 saddle search and single point, in our DFT code, 2 runs (170 atoms): 29 to 31 s each on one H200.", "r²SCAN relaxation and single point, in our DFT code, 3 runs (170 atoms): 197 to 242 s each on 8 vCPUs (AMD EPYC).", "single points in HSE06, DD-PBE0, HISS, with the search for lower states, in our DFT code, 5 runs (170 atoms): 52 to 61 s each on one H200.", "HSE06 relaxation and single point, in our DFT code, 3 runs (170 atoms): 29 to 35 s each on one H200.", "the whole cell's rough r²SCAN force constants, by finite differences, in our DFT code, 4 runs (170 atoms): 184 to 210 s each on one H200.", "HSE06 saddle search and single point, in our DFT code (170 atoms): 33 s on one H100."]}